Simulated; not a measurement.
{"formula": "LaY7O12", "space_group": "I2_12_12_1", "property": "effective masses", "method": {"name": "r²SCAN without spin–orbit coupling or phonons, as the bare bands' conductivity masses, averaged over each edge's carriers at 300 K", "program": "The DFT code and BoltzTraP2 26.3.1", "known_error": "We have no test on bands as narrow as its holes', whose masses depend strongly on the functional, and whose real carriers often hop as small polarons, while in our tests the electrons' masses of 12 semiconductors were 8% off HSE06's."}, "notes": ["A carrier's mass is the harmonic mean over directions.", "The distance to the next band is the least at one k-point, among the states within 0.1 eV of the edge.", "Coordinates of k are in the reciprocal axes of the conventional cell.", "The remaining notes are on the crystal's structure and ground state.", "The gap in r²SCAN is typically 20 to 30% too narrow, by our tests."], "values": {"electron_mass_mₑ": 0.62, "electron_masses_by_direction_mₑ": {"along a": 0.6, "along c": 0.63, "along b": 0.63}, "electron_density_of_states_mass_mₑ": 0.6, "effective_density_of_conduction_states_at_300_K_per_cm3": 1.2e+19, "conduction_bottom_at": "Γ", "distance_to_the_next_conduction_band_eV": 0.5, "hole_mass_mₑ": 4.6, "hole_masses_by_direction_mₑ": {"along b": 3.3, "along a": 5.1, "along c": 6.7}, "hole_density_of_states_mass_mₑ": 6.1, "effective_density_of_valence_states_at_300_K_per_cm3": 3.8e+20, "valence_top_at": "zone-boundary point k = (0, 0, 1)", "distance_to_the_next_valence_band_eV": 0.08}, "structure": {"cell": {"a": 10.697, "b": 10.707, "c": 10.721}, "sites": [["La", "4c", 0, 0.25, 0.2214], ["Y", "4a", 0.2852, 0, 0.25], ["Y", "4a", 0.7786, 0, 0.25], ["Y", "4b", 0.25, 0.214, 0], ["Y", "4b", 0.25, 0.7178, 0], ["Y", "4c", 0, 0.25, 0.7172], ["Y", "8d", 0.0025, 0.4989, 0.9955], ["O", "8d", 0.0977, 0.141, 0.869], ["O", "8d", 0.104, 0.3658, 0.3765], ["O", "8d", 0.1289, 0.4001, 0.6432], ["O", "8d", 0.1335, 0.0897, 0.134], ["O", "8d", 0.1394, 0.1305, 0.5988], ["O", "8d", 0.146, 0.3711, 0.0971]], "relaxed_in": "r²SCAN", "starting_structure": "a guess, made by putting other elements into another crystal's structure, and relaxing or resizing it with learned potentials"}, "ground_state": {"method": "r²SCAN", "program": "dft", "energy_above_hull_meV_per_atom": 13, "magnetic_order": "none"}, "run_times": {"this_property": ["r²SCAN single point with band energies, 5 runs (40 atoms, 3×3×3 k-mesh): from 39 s (bands at 24 k-points) to 2.9 min (bands at 320 k-points) on 16 vCPUs, summing to 9.3 min.", "r²SCAN single point with band energies (40 atoms, 3×3×3 k-mesh, bands at 1 k-point): 33 s on 4 vCPUs (AMD EPYC).", "BoltzTraP2, band interpolation and Boltzmann transport (40 atoms, 14 bands, 240 irreducible k-points): 7 s on 4 vCPUs (AMD EPYC).", "Together these used 2.5 vCPU-hours."]}}